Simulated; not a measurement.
{"property": "nucleation of a metal on a surface: a small cluster, flat against heaped", "metal": "Cu", "atoms": 6, "substrate": "W(110), with half a layer of O in threefold hollows (2×1)", "series": ["Cu clusters on W(110), with half a layer of O in threefold hollows (2×1), by the number of atoms", "Clusters of 6 atoms on W(110), with half a layer of O in threefold hollows (2×1), by the metal", "Clusters of 6 Cu atoms, by the substrate"], "slab": "The slab was cut from the bulk crystal, with 4 atomic layers. The lowest 2 are held at the bulk's places. Its cell has 72 atoms.", "method": "Plane-wave PAW DFT, with a dipole correction, a 3×3 k-mesh and 0.15 eV of Gaussian smearing, from which the energies are extrapolated to none. r²SCAN+rVV10 (cutoff 570 eV) chose the structures. RPBE (510 eV) and PBEsol (510 eV) relaxed those again wherever they give a value, with no wider search. All are on r²SCAN+rVV10's lattice. In the DFT code each final energy had a search for lower electronic states with collinear spins, which doesn't try every magnetic order. There is no spin–orbit, zero-point or thermal term, and no vibrations were calculated. The free atom is in each method's lowest state, which needn't be the real atom's.", "search": "The learned potentials PET-MAD-S v1.6.0 and PET-OMat-S v1.0.0 (with D3) and a third one relaxed 490 random, grown and altered starts, and any that split or came within 4.3 Å of its periodic image was dropped. r²SCAN+rVV10 at 450 eV on a 2×2 k-mesh shifted off Γ began to relax 22 of their low structures, and went on with 6, of which 4 had the full settings. A potential also chose some of the relaxations' steps, but every structure here ends on DFT's own forces (at most 0.06 eV/Å, or 0.08 in the other relaxed methods).", "definitions": "A cluster is heaped if an atom sits on top of others, or stands over 1.2 Å above one and clearly further from the slab, so an upright one counts. Any other is called flat, and can be tilted, puckered or even three-dimensional. Either may be a saddle. One under which a bond of the slab has parted counts apart, as reacted. Reactions, alloying and defects weren't searched for. But for their difference, the energies are of the lower of flat and heaped, and a positive binding is a gain.", "known_errors": "This method missed our own marks against measurements. In r²SCAN+rVV10, dimers' binding on metals had a median error of 47% (0.09 eV; always guessing the measured median gives 34%), too strong in 6 of 14, with the right sign in 10 of 11 changes over 0.1 eV. Lone atoms' binding, nearly all on metals, had a median error of 26% (0.53 eV; always guessing the measured median gives 15%), too strong in 21 of 26, with the right sign in 48 of 62 changes over 0.1 eV. Whether the flat cluster of six is the lower gave the observed wetting in 50 of 59 pairs, and wrongly said 'wets' in 9 and 'does not wet' in 0, while guessing that metals alone are wetted gets 50. No nitride, silica or passivated face was among these. A search of twice the effort from another seed, on 25 random pairs of this sort, ended over 0.1 eV lower for 8 of 129 structures and as much higher for 1 (by at most 1.2 eV, or 11% of that one's binding against free atoms). It found 6 forms that the first hadn't, and missed 3. With a denser mesh (and a metal one layer thicker) or a wider sheet, the binding per atom of 12 clusters of four against free atoms moved by at most 0.09 eV (2%). Heaped less flat moved by at most 0.11 eV (10% of its mean size), but for one case whose new search missed the lowest heap, by 2.0 eV.", "doubts": ["Some of these results are doubtful; see the notes after them."], "energies_eV": {"heaped less flat, for the whole cluster (positive if flat is lower)": {"r²SCAN+rVV10": 0.01, "RPBE": -0.45, "PBEsol": -0.04}, "binding per atom, against lone adatoms": {"r²SCAN+rVV10": 0.14, "RPBE": 0.05, "PBEsol": 0.09}, "binding of the last atom, against a lone adatom": {"r²SCAN+rVV10": 0.1, "RPBE": 0.03, "PBEsol": 0.06}, "energy per atom over the bulk metal": {"r²SCAN+rVV10": 0.81, "RPBE": 0.66, "PBEsol": 0.8}, "binding per atom, against free atoms": {"r²SCAN+rVV10": 3.33, "RPBE": 2.38, "PBEsol": 3.28}, "binding against two clusters, of 4 and 2 atoms": {"r²SCAN+rVV10": -0.2}, "binding against two clusters, of 3 and 3 atoms": {"r²SCAN+rVV10": -0.69, "RPBE": -0.78, "PBEsol": -0.88}}, "agreement_on_the_sign": {"heaped less flat, for the whole cluster (positive if flat is lower)": "too close to tell, as a value is within 0.05 eV of zero", "binding per atom, against lone adatoms": "all 3 methods agree"}, "reacted_over_the_lowest_intact_in_r²SCAN+rVV10_eV": -1.08, "structures_in_r²SCAN+rVV10": {"surface_cell_ang": [[10.95, 0.0], [-3.65, 10.32]], "flat": {"shape": "planar", "raised_atoms": 0, "distances_between_neighbours_ang": [2.29, 2.35, 2.35, 2.36, 2.37, 2.43, 2.45, 2.52, 2.52], "each_atom's_nearest_in_the_slab_ang": ["O 1.97", "O 2.06", "O 2.16", "O 2.42, W 2.55, W 2.58", "O 2.03", "O 2.02"], "heights_over_the_clean_slab's_highest_atom_but_H_ang": [1.45, 1.42, 0.95, 0.78, 1.13, 1.03], "largest_move_of_a_slab_atom_but_H_ang": 0.31, "bader_charge_e": 0.72, "atoms'_Hirshfeld_moments_muB": [0.0, 0.0, 0.0, 0.0, 0.0, 0.0], "moment_of_the_cell_muB": 0.0, "work_function_eV": 4.36, "binding_within_the_cluster_lifted_off_and_frozen_eV": 11.11, "binding_of_that_frozen_cluster_to_the_slab_eV": 8.86, "distance_to_its_periodic_image_ang": 4.9, "atoms_from_its_middle_ang": ["Cu 0.45 2.01 0.32", "Cu 1.07 -0.35 0.29", "Cu -1.13 0.33 -0.18", "Cu -1.66 2.79 -0.35", "Cu 1.74 -2.68 0.01", "Cu -0.47 -2.10 -0.10"], "nearest_slab_atoms_ang": ["O 1.84 2.46 -1.00", "O -2.06 -2.90 -1.05", "O 3.49 -2.81 -1.03", "O 2.67 -0.15 -0.99", "O -2.99 -0.31 -1.06", "O -3.91 2.29 -1.10", "W -0.73 4.13 -2.30", "W 1.98 -3.66 -2.33", "W -2.53 1.36 -2.32", "W 1.01 -1.11 -2.21", "W 0.12 1.51 -2.25", "W -1.62 -1.20 -2.32", "W -0.64 -3.79 -2.26", "W -3.35 3.97 -2.25", "O 0.76 4.96 -1.10"]}, "heaped": {"shape": "three-dimensional", "raised_atoms": 1, "distances_between_neighbours_ang": [2.32, 2.32, 2.37, 2.38, 2.39, 2.39, 2.39, 2.5, 2.59, 2.6], "each_atom's_nearest_in_the_slab_ang": ["W 2.57, W 2.58, O 2.63, W 2.73", "O 1.92", "O 2.50, W 2.60, W 2.61", "O 2.42, W 2.51, W 2.61", "O 1.93", "O 4.10"], "heights_over_the_clean_slab's_highest_atom_but_H_ang": [0.8, 1.61, 0.85, 0.82, 1.58, 3.13], "largest_move_of_a_slab_atom_but_H_ang": 0.28, "bader_charge_e": 0.4, "atoms'_Hirshfeld_moments_muB": [0.0, 0.0, 0.0, 0.0, 0.0, 0.0], "moment_of_the_cell_muB": 0.0, "work_function_eV": 4.13, "binding_within_the_cluster_lifted_off_and_frozen_eV": 11.34, "binding_of_that_frozen_cluster_to_the_slab_eV": 8.63, "distance_to_its_periodic_image_ang": 5.8, "atoms_from_its_middle_ang": ["Cu -1.43 2.28 -0.67", "Cu 0.69 1.53 0.14", "Cu -0.74 -0.22 -0.61", "Cu 0.10 -2.68 -0.64", "Cu 1.45 -0.86 0.11", "Cu -0.08 -0.05 1.66"], "nearest_slab_atoms_ang": ["O 1.79 2.06 -1.34", "O 2.68 -0.53 -1.34", "O -2.10 -3.28 -1.43", "O -3.05 -0.71 -1.43", "W 1.02 -1.40 -2.60", "W -0.76 3.78 -2.64", "W -2.52 0.97 -2.61", "W -1.63 -1.60 -2.62", "W -0.69 -4.19 -2.61", "W 0.13 1.20 -2.62", "O -3.93 1.91 -1.43", "W 1.94 -3.99 -2.57", "W -3.37 3.58 -2.57", "O 0.73 4.60 -1.44"]}, "reacted": {"shape": "planar", "distances_between_neighbours_ang": [2.25, 2.41, 2.43, 2.49, 2.53, 2.53, 2.55, 3.24], "each_atom's_nearest_in_the_slab_ang": ["O 2.10", "W 2.58, W 2.60, W 2.61, O 2.76", "O 2.54, W 2.56, W 2.62, W 2.81", "O 1.95", "W 2.46, O 2.55, W 2.65", "O 2.35, W 2.47"], "heights_over_the_clean_slab's_highest_atom_but_H_ang": [0.93, 0.8, 0.82, 1.13, 0.78, 0.87], "slab_bonds_parted": {"O–W": 2}, "largest_move_of_a_slab_atom_but_H_ang": 3.32, "bader_charge_e": 0.08, "atoms'_Hirshfeld_moments_muB": [0.0, 0.0, 0.0, 0.0, 0.0, 0.0], "moment_of_the_cell_muB": 0.0, "work_function_eV": 4.28, "distance_to_its_periodic_image_ang": 5.9, "atoms_from_its_middle_ang": ["Cu 0.60 0.63 0.04", "Cu -2.37 2.59 -0.09", "Cu -1.76 0.18 -0.07", "Cu 1.35 -1.48 0.24", "Cu -0.94 -2.22 -0.11", "Cu 3.12 0.30 -0.02"], "nearest_slab_atoms_ang": ["O 2.27 -2.86 -0.79", "O 0.58 2.55 -0.81", "O 3.28 2.50 -0.83", "W -0.15 -0.96 -2.06", "W 2.69 -1.07 -2.02", "O -4.14 -0.28 -0.83", "O -3.29 -2.84 -0.86", "W -0.93 1.61 -2.02", "W -3.64 1.43 -2.02", "W -1.95 4.23 -2.08", "W -2.80 -1.17 -2.07", "W 1.84 1.56 -2.08", "W -1.88 -3.77 -2.04", "O -5.01 2.36 -0.85", "W 4.52 1.55 -2.09", "W 0.75 -3.57 -2.01", "O -0.48 5.03 -0.88", "W -4.55 4.02 -2.00", "W 5.33 -0.96 -2.04"]}}, "lone_adatom": {"binding_against_the_free_atom_eV": {"r²SCAN+rVV10": 3.19, "RPBE": 2.33, "PBEsol": 3.18}, "in_r²SCAN+rVV10": {"each_atom's_nearest_in_the_slab_ang": ["W 2.54, W 2.58, W 2.63, O 2.75"], "heights_over_the_clean_slab's_highest_atom_but_H_ang": [0.77], "largest_move_of_a_slab_atom_but_H_ang": 0.07, "bader_charge_e": -0.02, "atoms'_Hirshfeld_moments_muB": [0.0], "moment_of_the_cell_muB": 0.0, "work_function_eV": 4.77}}, "free_atom's_unpaired_electrons": {"r²SCAN+rVV10": 1.0, "RPBE": 1.0, "PBEsol": 1.0}, "bulk_metal_cohesive_energy_eV": {"r²SCAN+rVV10": 4.14, "RPBE": 3.04, "PBEsol": 4.08}, "clean_slab_in_r²SCAN+rVV10": {"work_function_eV": 5.13}, "other_runs": "Those of the lone adatom, the clean slab and the other references are in this pair's record of two atoms, and each smaller cluster's in its own.", "notes_on_the_results": {"doubts": ["With 4, 5 and 6 Cu a learned potential gave a lower structure that came too near its periodic image, such as an endless chain, so a larger cell may hold a lower and longer shape.", "With 5 and 6 Cu a reacted structure lies lower in r²SCAN+rVV10, so the intact ones that the energies use are only metastable."]}, "run_times": ["relaxations with a learned potential, and not DFT, 5 runs (78 atoms): 2 to 23 s each on one shared H100.", "search for a cluster's structures on the learned potential PET-MAD-S v1.6.0 (78 atoms): 358 s on 8 vCPUs (AMD EPYC).", "search for a cluster's structures on the learned potential PET-OMat-S v1.0.0 (78 atoms): 256 s on 8 vCPUs (AMD EPYC).", "r²SCAN+rVV10 points of a first look at a cluster, in the DFT code, 10 runs (78 atoms): 80 to 174 s each on 8 vCPUs (AMD EPYC, Intel Xeon).", "r²SCAN+rVV10 points of a first look at a cluster (first steps chosen on PET-MAD-S v1.6.0, corrected to them), in the DFT code, 7 runs (78 atoms): 86 to 152 s each on 8 vCPUs (AMD EPYC, Intel Xeon).", "r²SCAN+rVV10 points of a first look at a cluster (first steps chosen on PET-OMat-S v1.0.0, corrected to them), in the DFT code, 5 runs (78 atoms): 87 to 138 s each on 8 vCPUs (AMD EPYC, Intel Xeon).", "r²SCAN+rVV10 points that relax a cluster (first steps chosen on PET-OMat-S v1.0.0, corrected to them), in the DFT code, 2 runs (78 atoms): 179 to 525 s each on 8 vCPUs (AMD EPYC, Intel Xeon).", "r²SCAN+rVV10 points that relax a cluster (first steps chosen on PET-MAD-S v1.6.0, corrected to them), in the DFT code, 2 runs (78 atoms): 62 to 75 s each on 8 vCPUs (AMD EPYC).", "r²SCAN+rVV10 points that relax a cluster, in the DFT code (78 atoms): 70 s on 8 vCPUs (AMD EPYC).", "r²SCAN+rVV10 points that relax a cluster, with the search for lower states (first steps chosen on PET-OMat-S v1.0.0, corrected to them), in the DFT code (78 atoms): 1,088 s on 16 vCPUs (AMD EPYC).", "r²SCAN+rVV10 points that relax a cluster, with the search for lower states (first steps chosen on PET-MAD-S v1.6.0, corrected to them), in the DFT code, 3 runs (78 atoms): 1,064 to 1,406 s each on 16 vCPUs (AMD EPYC, Intel Xeon).", "RPBE points that relax a cluster, with the search for lower states (first steps chosen on PET-OMat-S v1.0.0, corrected to them), in the DFT code (78 atoms): 492 s on 16 vCPUs (AMD EPYC).", "PBEsol points that relax a cluster, with the search for lower states (first steps chosen on PET-OMat-S v1.0.0, corrected to them), in the DFT code (78 atoms): 2,988 s on 16 vCPUs (Intel Xeon).", "r²SCAN+rVV10 single points of a cluster lifted off its slab, with the search for lower states, in the DFT code, 2 runs (6 atoms): 173 to 279 s each on 8 vCPUs (Intel Xeon).", "RPBE points that relax a cluster, with the search for lower states (first steps chosen on PET-MAD-S v1.6.0, corrected to them), in the DFT code (78 atoms): 2,915 s on 16 vCPUs (Intel Xeon).", "PBEsol points that relax a cluster, with the search for lower states (first steps chosen on PET-MAD-S v1.6.0, corrected to them), in the DFT code (78 atoms): 520 s on 16 vCPUs (Intel Xeon)."]}